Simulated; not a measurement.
{"formula": "Fr2MgH4", "space_group": "I4/mmm", "property": "Bader charges", "method": {"name": "r²SCAN, with Bader's analysis of the density", "program": "our DFT code", "known_error": "In our tests on over 100 crystals, our DFT code's and VASP's mean charges of an element differed by 0.01 e in the median, and by about 0.3 e at most, in perchlorates, where our DFT code's match a calculation with all the electrons."}, "notes": ["A Bader charge is not an oxidation state: in a salt it's usually smaller, and in an alloy it also counts how the atoms share the space.", "Our own script averages the atoms' charges, and gives any maximum of the density on a bond between two like atoms of a non-metal or metalloid to those atoms.", "The values leave out spin–orbit coupling.", "The remaining notes are on the crystal's structure and ground state.", "Nearly all the compounds of Fr from which the hull is built are copies of like elements' compounds, so a missing competing phase is likelier than usual.", "The gap in r²SCAN is typically 20 to 30% too narrow, by our tests."], "caution": "The crystal's structure or ground state is in some doubt; see the notes after the results.", "values": {"mean_charges_e": {"Fr": 0.76, "Mg": 1.64, "H": -0.79}, "mean_basin_volumes_Å3": {"Fr": 40.7, "Mg": 6.5, "H": 14.0}}, "structure": {"cell": {"a": 4.348, "c": 15.251}, "sites": [["Fr", "4e", 0, 0, 0.3526], ["Mg", "2a", 0, 0, 0], ["H", "4c", 0, 0.5, 0], ["H", "4e", 0, 0, 0.1261]], "relaxed_in": "r²SCAN", "starting_structure": "a guess, made by putting other elements into another crystal's structure, with its cell estimated from like compounds, by learned potentials and a fit to DFT's volumes"}, "ground_state": {"method": "r²SCAN", "program": "our DFT code", "energy_above_hull_meV_per_atom": 15, "magnetic_order": "none"}, "notes_on_the_results": {"notes": ["The remaining notes are on the crystal's structure and ground state.", "Another structure of this formula, one built by analogy with a form of Cs₂MgH₄, in space group Pnma, lies 12 meV per atom below the crystal."]}, "run_times": {"this_property": ["Our DFT code, r²SCAN single point with Bader charges (7 atoms, 288 k-points): 13 s on 4 vCPUs (Intel Xeon)."]}}